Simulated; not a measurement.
{"material": "Pm-3m SmRh(111) on I4/mcm TlInTe₂(100)", "family": "metals on semiconductors and insulators", "design": {"substrate": "TlInTe2", "film": "SmRh", "fit": 1}, "method": "One abrupt interface between two stoichiometric slabs in vacuum, at 0 K, with the film strained to the substrate. Indices are on the axes of each space group's standard setting. Each crystal was relaxed beforehand in r²SCAN+rVV10 in VASP. The learned potential PET-MAD ranked its faces and endings, and with D3 chose the arrangement, and but for magnetic metals and some other magnets set the film's thinning and inner displacements and each slab's far face, which DFT holds as they are. r²SCAN+rVV10 in our DFT code (PAW, 480 eV, dipole correction) relaxed up to 6 Å on each side of the interface, and the same atoms of each slab alone, for up to three pairs of endings. The values are those of the pair with the highest work of separation less the cost of its two cuts, which is the potential's less what the bare slabs gain in DFT. Band edges are those of the unstrained bulk crystals in HSE06, plus any spin–orbit shift from r²SCAN in VASP, lined up by the atoms' potentials in each slab's middle, and followed to the interface along any field there.", "check_against_measurements": {"summary": "The barriers were compared with published measurements on 249 pairs, whatever face was measured and with a pair's two barriers related by its measured gap, and were 0.45 eV off for electrons and 0.53 for holes (root mean square), with the largest misses on wide gaps. Their differences between two substrates under one metal beat predicting none, though for electrons only narrowly without the gaps of over 5 eV, but those between two metals on one substrate didn't: they were 0.44 eV off against 0.38, though 70% of those measured at 0.2 eV or more had the right sign. The works were compared with those of 62 pairs, mostly from liquid drops on ceramics or glass and then raised by 28% (the median by which the solid metals' calculated surface energies exceed their liquids' measured surface tensions), and were 0.76 J/m² too high on average, most of all on nitrides, SiC and diamond, and their differences were worse than predicting none (1.04 against 0.54 J/m²). The dipole is unchecked. Where two metals' barriers were calculated to differ by 0.65 eV or more, the measured difference was typically a third of that, so a ranking of metals is the calculation's, and may not hold in real contacts. The 25 electron barriers that were calculated at 0.6 eV or less, with 1.5 eV or more for holes, were 0.5 eV too low on average. About a fifth of the library was added after this comparison: most of its magnets, ordered alloys and semimetals, every crystal of over 24 atoms, and those with Pr, Nd or a noble gas. Eleven electron barriers with those metals, seven of them Cr's, were then 0.77 eV off, or 0.43 without Cr on BN, which was 2.2 eV too low. Three more were stopped unfinished.", "properties": {"electron barrier": {"bar": "missed, with an error in a change of substrate of 0.63 eV, against a bar of 0.40 and 1.31 for predicting no change", "least_change_taken_as_resolved": "0.65 eV"}, "hole barrier": {"bar": "missed, with an error in a change of substrate of 0.80 eV, against a bar of 0.40 and 1.71 for predicting no change", "least_change_taken_as_resolved": "0.8 eV"}}, "failed": {"a barrier's change between two metals on one substrate": "an error of 0.44 eV, against a bar of 0.40 and 0.38 for predicting no change", "work of separation": "an error in a change of 1.04 J/m², against a bar of 0.45 and 0.54 for predicting no change"}}, "known_limit": "Against measurements of liquid metals on crystals with a gap, this method's works of separation did worse than predicting no change. They are those of ideal, clean faces, and can be many times the measured ones, above all on diamond, SiC and nitrides. Where our DFT code holds a lanthanide's 4f shell in the core, it uses pslibrary's PAW files with an added f projector. That projector was set by agreement with VASP, so a repeat in VASP isn't wholly independent.", "warnings": ["Spin–orbit coupling may close or invert TlInTe₂'s gap, which these edges don't allow for, so they may be out by a few tenths of an eV.", "The 4f electrons of Sm are held in the core, as for a trivalent atom, by pslibrary's PAW files with an added f projector that was set by agreement with VASP.", "Nothing tests how far the two crystals would react in time, or whether this interface could be grown. Other faces, endings or oxygen contents can give very different values."], "caution": "Some of these results are doubtful; see the notes after them.", "substrate": {"formula": "TlInTe2", "space_group": "I4/mcm", "lattice_lengths_A": [8.534, 8.534, 7.23], "face": "(100)", "cells_in_the_ending": 1, "outer_planes_before_relaxing": "Te₂, Tl₂In₂ at 1.5 Å", "on_the_relaxed_bare_face": "each element's outermost atom lies at a depth of 0.0 Å for Te, 1.5 Å for In and 1.7 Å for Tl", "hse06_gap_eV": 0.91, "r2scan_rvv10_gap_without_spin_orbit_coupling_eV": 0.71, "spin_orbit_coupling_included": true, "bare_ionisation_energy_eV": 5.49, "bare_electron_affinity_eV": 4.58}, "film": {"formula": "SmRh", "space_group": "Pm-3m", "lattice_lengths_A": [3.468, 3.468, 3.468], "face": "(111)", "cells_in_the_ending": 1, "outer_planes_before_relaxing": "Rh, Sm at 1.0 Å, Rh at 2.0 Å", "on_the_relaxed_bare_face": "each element's outermost atom lies at a depth of 0.0 Å for Rh and 0.3 Å for Sm", "note": "The lattice lengths are the unstrained crystal's, and the bare levels the strained film's.", "bare_work_function_eV": 3.78}, "fit": "6 cells of SmRh(111) on 2 of TlInTe₂(100), with [1-21] along [010], in 123.4 Å² and 168 atoms; the film is strained by +0.5% and −1.7% in the plane and +0.8% along its normal", "values": {"electron_barrier_eV": 0.4, "hole_barrier_eV": 0.51, "work_of_separation_J_per_m2": 1.81, "shortest_distance_across_A": 2.64, "interface_dipole_eV": -1.2}, "standard_errors": {}, "definitions": {"electron_barrier_eV": "The substrate's conduction edge less the Fermi level.", "hole_barrier_eV": "The Fermi level less the substrate's valence edge.", "work_of_separation_J_per_m2": "The energy to part the interface into two relaxed slabs, with the film still strained.", "shortest_distance_across_A": "The shortest distance between an atom of the substrate and one of the film.", "interface_dipole_eV": "How far joining raises the film's levels against the substrate's, from where a common vacuum level puts them."}, "search": ["the learned potential PET-MAD, with D3's dispersion, relaxed 32 placings of 2 pairs of endings, and has a work of separation of 1.87 J/m² for this one", "TlInTe₂ ends, before relaxing and in one cell of its face, in Te₂, Tl₂In₂ at 1.5 Å", "SmRh ends, before relaxing and in one cell of its face, in Rh, Sm at 1.0 Å, Rh at 2.0 Å", "the potential has no spin, and was given Y in place of Sm"], "other_endings": ["in the same DFT with SmRh ending in Sm, Rh at 1.0 Å, Sm at 2.0 Å, which ranks 0.58 J/m² behind: electron barrier 0.14 eV, hole barrier 0.77 eV, dipole −2.16 eV and work of separation 1.23 J/m², with a bare work function of 2.56 eV for SmRh and Rh–Te nearest across (its joined cell's furthest atom, of Te, moved 2.36 Å; less sure, for charge in r²SCAN's own bands, a rearranged joined cell and the start of a reaction or of mixing)"], "bonding": "shortest distance across 2.64 Å (Rh–In, the film's atom first); contacts within 1.17 times their covalent radii and 0.7 Å of both atoms' shortest: Rh–In 3.2 per nm² at 2.64–2.68 Å, Rh–Te 11.3 per nm² at 2.64–3.03 Å, Rh–Tl 5.7 per nm² at 2.80–3.35 Å, Sm–Te 7.3 per nm² at 3.04–3.33 Å, Sm–Tl 2.4 per nm² at 3.27–3.36 Å", "structure": {"cell_A": [[0.0, 8.534, 0.0], [-14.46, 0.0, 0.0], [0.0, 0.0, 50.4]], "symbols": "Te Te Tl Tl In In Te Te Te Te Tl Tl In In Te Te Te Te Tl Tl In In Te Te Te Te Tl Tl In In Te Te Te Te Tl Tl In In Te Te Te Te Tl Tl In In Te Te Te Te Tl Tl In In Te Te Te Te Tl Tl In In Te Te Te Te Tl Tl In In Te Te Te Te Tl Tl In In Te Te Te Te Tl Tl In In Te Te Te Te Tl Tl In In Te Te Sm Rh Sm Rh Sm Rh Sm Rh Sm Rh Sm Rh Sm Rh Sm Rh Sm Rh Sm Rh Sm Rh Sm Rh Sm Rh Sm Rh Sm Rh Sm Rh Sm Rh Sm Rh Sm Rh Sm Rh Sm Rh Sm Rh Sm Rh Sm Rh Sm Rh Sm Rh Sm Rh Sm Rh Sm Rh Sm Rh Sm Rh Sm Rh Sm Rh Sm Rh Sm Rh Sm Rh", "substrate_atoms": 96, "positions_from_the_learned_potential_A": [[-3.62, 6.98, 7.12], [-7.24, 1.57, 7.12], [-5.42, 4.28, 8.84], [-1.81, 4.25, 8.84], [-5.43, 0.01, 8.59], [-1.81, 0.0, 8.59], [-3.62, 1.52, 10.18], [-7.23, 7.03, 10.18], [-0.0, 2.72, 11.46], [-3.62, 5.81, 11.46], [-1.81, 0.0, 12.99], [-5.42, 0.0, 12.99], [-1.81, 4.27, 12.99], [-5.42, 4.27, 12.99], [-7.23, 5.81, 14.53], [-3.62, 2.73, 14.53], [-3.62, 7.0, 15.72], [-7.23, 1.54, 15.72], [-5.42, 4.27, 17.26], [-1.81, 4.27, 17.26], [-5.42, 8.53, 17.26], [-1.81, 0.0, 17.26], [-3.62, 1.54, 18.8], [-7.23, 7.0, 18.8], [-0.0, 2.73, 19.98], [-3.62, 5.81, 19.98], [-1.81, 0.0, 21.52], [-5.42, 0.0, 21.52], [-1.81, 4.27, 21.52], [-5.42, 4.27, 21.52], [-7.23, 5.81, 23.06], [-3.62, 2.73, 23.06], [-3.62, 7.0, 24.25], [-7.23, 1.54, 24.25], [-5.42, 4.27, 25.79], [-1.81, 4.27, 25.79], [-5.42, 8.53, 25.79], [-1.81, 0.0, 25.79], [-3.57, 1.6, 27.28], [-7.24, 6.97, 27.37], [-14.4, 2.9, 28.59], [-3.53, 5.56, 28.7], [-2.42, 7.01, 31.87], [-5.03, 8.44, 29.6], [-1.62, 4.26, 30.45], [-5.68, 4.39, 30.16], [-7.14, 7.4, 32.01], [-4.36, 2.41, 31.91], [-10.85, 6.98, 7.12], [-0.01, 1.57, 7.12], [-12.65, 4.28, 8.84], [-9.04, 4.25, 8.84], [-12.66, 0.01, 8.59], [-9.04, 0.0, 8.59], [-10.85, 1.52, 10.18], [-0.0, 7.03, 10.18], [-7.23, 2.72, 11.46], [-10.85, 5.81, 11.46], [-9.04, 0.0, 12.99], [-12.65, 0.0, 12.99], [-9.04, 4.27, 12.99], [-12.65, 4.27, 12.99], [-14.46, 5.81, 14.53], [-10.85, 2.73, 14.53], [-10.85, 7.0, 15.72], [0.0, 1.54, 15.72], [-12.65, 4.27, 17.26], [-9.04, 4.27, 17.26], [-12.65, 8.53, 17.26], [-9.04, 0.0, 17.26], [-10.85, 1.54, 18.8], [0.0, 7.0, 18.8], [-7.23, 2.73, 19.98], [-10.85, 5.81, 19.98], [-9.04, 0.0, 21.52], [-12.65, 0.0, 21.52], [-9.04, 4.27, 21.52], [-12.65, 4.27, 21.52], [-14.46, 5.81, 23.06], [-10.85, 2.73, 23.06], [-10.85, 7.0, 24.25], [0.0, 1.54, 24.25], [-12.65, 4.27, 25.79], [-9.04, 4.27, 25.79], [-12.65, 8.53, 25.79], [-9.04, 0.0, 25.79], [-10.88, 1.61, 27.25], [-0.0, 7.06, 27.45], [-7.18, 2.67, 28.36], [-10.98, 5.67, 28.51], [-9.29, 0.12, 29.65], [-0.09, 0.2, 30.15], [-8.7, 4.68, 29.72], [-12.63, 4.3, 30.47], [-11.71, 7.46, 31.93], [-9.49, 2.86, 31.99], [-11.96, 7.04, 43.28], [-11.96, 1.37, 42.27], [-14.37, 8.48, 41.38], [-11.96, 7.07, 40.49], [-11.96, 1.38, 39.44], [-14.37, 8.5, 38.52], [-11.94, 7.08, 37.53], [-11.99, 1.38, 36.53], [-14.35, 8.38, 35.59], [-12.11, 6.95, 34.65], [-12.13, 1.47, 33.54], [-14.28, 8.02, 32.81], [-2.32, 7.04, 43.28], [-2.32, 1.37, 42.27], [-4.73, 8.48, 41.38], [-2.32, 7.07, 40.49], [-2.32, 1.38, 39.44], [-4.73, 8.5, 38.52], [-2.33, 7.06, 37.51], [-2.28, 1.34, 36.49], [-4.69, 8.48, 35.54], [-2.3, 6.98, 34.65], [-2.02, 1.32, 33.51], [-4.72, 8.36, 32.87], [-14.37, 2.77, 43.28], [-14.37, 5.64, 42.27], [-2.32, 4.22, 41.38], [-14.37, 2.8, 40.49], [-14.37, 5.65, 39.44], [-2.32, 4.23, 38.52], [-14.38, 2.77, 37.54], [-14.38, 5.62, 36.52], [-2.33, 4.21, 35.63], [-14.36, 2.8, 34.77], [-14.36, 5.37, 33.4], [-2.53, 4.12, 32.91], [-7.14, 7.04, 43.28], [-7.14, 1.37, 42.27], [-9.55, 8.48, 41.38], [-7.14, 7.07, 40.49], [-7.14, 1.38, 39.44], [-9.55, 8.5, 38.52], [-7.14, 7.11, 37.53], [-7.13, 1.44, 36.48], [-9.57, 0.04, 35.56], [-7.17, 7.11, 34.66], [-7.01, 1.66, 33.51], [-9.36, 0.23, 32.91], [-4.73, 2.77, 43.28], [-4.73, 5.64, 42.27], [-7.14, 4.22, 41.38], [-4.73, 2.8, 40.49], [-4.73, 5.65, 39.44], [-7.14, 4.23, 38.52], [-4.74, 2.8, 37.52], [-4.78, 5.64, 36.48], [-7.19, 4.29, 35.61], [-4.64, 2.84, 34.67], [-4.88, 5.53, 33.46], [-7.51, 4.81, 32.13], [-9.55, 2.77, 43.28], [-9.55, 5.64, 42.27], [-11.96, 4.22, 41.38], [-9.55, 2.8, 40.49], [-9.55, 5.65, 39.44], [-11.96, 4.23, 38.52], [-9.55, 2.81, 37.55], [-9.55, 5.68, 36.51], [-11.96, 4.23, 35.67], [-9.6, 2.82, 34.71], [-9.63, 5.78, 33.53], [-11.73, 4.01, 32.91]], "relaxed_positions_A": [[-3.62, 6.98, 7.12], [-7.24, 1.57, 7.12], [-5.42, 4.28, 8.84], [-1.81, 4.25, 8.84], [-5.43, 0.01, 8.59], [-1.81, 0.0, 8.59], [-3.62, 1.52, 10.18], [-7.23, 7.03, 10.18], [-0.0, 2.72, 11.46], [-3.62, 5.81, 11.46], [-1.81, 0.0, 12.99], [-5.42, 0.0, 12.99], [-1.81, 4.27, 12.99], [-5.42, 4.27, 12.99], [-7.23, 5.81, 14.53], [-3.62, 2.73, 14.53], [-3.62, 7.0, 15.72], [-7.23, 1.54, 15.72], [-5.42, 4.27, 17.26], [-1.81, 4.27, 17.26], [-5.42, 8.53, 17.26], [-1.81, 0.0, 17.26], [-3.62, 1.54, 18.8], [-7.23, 7.0, 18.8], [0.0, 2.73, 19.98], [-3.62, 5.81, 19.98], [-1.81, 0.0, 21.52], [-5.42, 0.0, 21.52], [-1.81, 4.27, 21.52], [-5.42, 4.27, 21.52], [-7.23, 5.81, 23.06], [-3.62, 2.73, 23.06], [-3.62, 7.0, 24.25], [-7.23, 1.54, 24.25], [-5.42, 4.27, 25.79], [-1.81, 4.27, 25.79], [-5.42, 8.53, 25.79], [-1.81, 0.0, 25.79], [-3.58, 1.58, 27.27], [-7.25, 6.95, 27.32], [-14.46, 3.02, 28.6], [-3.62, 5.49, 28.59], [-2.39, 7.04, 31.89], [-5.03, 8.31, 29.58], [-1.71, 4.39, 30.42], [-5.68, 4.28, 30.17], [-7.18, 7.45, 32.01], [-4.2, 2.25, 31.74], [-10.85, 6.98, 7.12], [-0.01, 1.57, 7.12], [-12.65, 4.28, 8.84], [-9.04, 4.25, 8.84], [-12.66, 0.01, 8.59], [-9.04, 0.0, 8.59], [-10.85, 1.52, 10.18], [-0.0, 7.03, 10.18], [-7.23, 2.72, 11.46], [-10.85, 5.81, 11.46], [-9.04, 0.0, 12.99], [-12.65, 0.0, 12.99], [-9.04, 4.27, 12.99], [-12.65, 4.27, 12.99], [-14.46, 5.81, 14.53], [-10.85, 2.73, 14.53], [-10.85, 7.0, 15.72], [0.0, 1.54, 15.72], [-12.65, 4.27, 17.26], [-9.04, 4.27, 17.26], [-12.65, 8.53, 17.26], [-9.04, 0.0, 17.26], [-10.85, 1.54, 18.8], [0.0, 7.0, 18.8], [-7.23, 2.73, 19.98], [-10.85, 5.81, 19.98], [-9.04, 0.0, 21.52], [-12.65, 0.0, 21.52], [-9.04, 4.27, 21.52], [-12.65, 4.27, 21.52], [-14.46, 5.81, 23.06], [-10.85, 2.73, 23.06], [-10.85, 7.0, 24.25], [0.0, 1.54, 24.25], [-12.65, 4.27, 25.79], [-9.04, 4.27, 25.79], [-12.65, 8.53, 25.79], [-9.04, 0.0, 25.79], [-10.89, 1.62, 27.24], [-0.0, 7.06, 27.42], [-7.23, 2.67, 28.35], [-11.01, 5.67, 28.47], [-9.31, 0.12, 29.64], [-0.2, 0.3, 30.14], [-8.69, 4.77, 29.67], [-12.61, 4.29, 30.46], [-11.72, 7.45, 31.92], [-9.48, 2.89, 31.98], [-11.93, 7.06, 43.49], [-11.93, 1.39, 42.48], [-14.34, 8.5, 41.59], [-11.93, 7.08, 40.7], [-11.93, 1.4, 39.65], [-14.34, 8.52, 38.73], [-11.88, 7.11, 37.65], [-11.94, 1.4, 36.61], [-14.3, 8.36, 35.69], [-12.1, 6.93, 34.63], [-12.18, 1.5, 33.51], [-14.3, 7.97, 32.84], [-2.29, 7.06, 43.49], [-2.29, 1.39, 42.48], [-4.7, 8.5, 41.59], [-2.29, 7.08, 40.7], [-2.29, 1.4, 39.65], [-4.7, 8.52, 38.73], [-2.31, 7.08, 37.64], [-2.25, 1.34, 36.59], [-4.67, 8.48, 35.6], [-2.27, 6.96, 34.69], [-1.95, 1.31, 33.56], [-4.67, 8.35, 32.91], [-14.34, 2.79, 43.49], [-14.34, 5.66, 42.48], [-2.29, 4.23, 41.59], [-14.34, 2.82, 40.7], [-14.34, 5.67, 39.65], [-2.29, 4.25, 38.73], [-14.35, 2.78, 37.67], [-14.34, 5.63, 36.62], [-2.31, 4.22, 35.71], [-14.35, 2.83, 34.87], [-14.37, 5.34, 33.38], [-2.57, 4.05, 32.92], [-7.11, 7.06, 43.49], [-7.11, 1.39, 42.48], [-9.52, 8.5, 41.59], [-7.11, 7.08, 40.7], [-7.11, 1.4, 39.65], [-9.52, 8.52, 38.73], [-7.12, 7.14, 37.63], [-7.09, 1.47, 36.5], [-9.52, 0.08, 35.58], [-7.08, 7.1, 34.66], [-6.9, 1.76, 33.39], [-9.42, 0.27, 32.9], [-4.7, 2.79, 43.49], [-4.7, 5.66, 42.48], [-7.11, 4.23, 41.59], [-4.7, 2.82, 40.7], [-4.7, 5.67, 39.65], [-7.11, 4.25, 38.73], [-4.73, 2.81, 37.63], [-4.76, 5.65, 36.56], [-7.17, 4.31, 35.63], [-4.58, 2.79, 34.69], [-4.86, 5.49, 33.38], [-7.51, 4.83, 32.05], [-9.52, 2.79, 43.49], [-9.52, 5.66, 42.48], [-11.93, 4.23, 41.59], [-9.52, 2.82, 40.7], [-9.52, 5.67, 39.65], [-11.93, 4.25, 38.73], [-9.51, 2.83, 37.67], [-9.5, 5.7, 36.57], [-11.93, 4.25, 35.74], [-9.57, 2.87, 34.7], [-9.62, 5.81, 33.51], [-11.72, 4.03, 32.93]], "largest_force_eV_per_A": 0.068}, "notes_on_the_results": {"warnings": ["The joined cell has rearranged, moving an atom of Te in TlInTe₂ by 3.2 Å, and another search could end elsewhere.", "The crystals have begun to react or mix, and the values include that. These atoms have lost at least half of their shortest bonds to their own crystal, and are bonded to the other: 1 Tl of TlInTe₂ (from Te to Rh) and 3 Te of TlInTe₂ (from In to Rh)."]}, "run_times": ["structure search with the learned potential PET-MAD and D3 (168 atoms): 243 s on 16 vCPUs (Intel Xeon).", "r²SCAN+rVV10 potentials and edges of a bulk crystal in our DFT code (8 atoms): 8 s on 16 vCPUs (Intel Xeon).", "HSE06 band edges of a bulk crystal in our DFT code (8 atoms): 12 s on 16 vCPUs (AMD EPYC).", "r²SCAN+rVV10 relaxation of a slab in our DFT code, 5 runs (72 to 168 atoms): 47 to 865 s each on 16 vCPUs (AMD EPYC).", "r²SCAN+rVV10 single point of a slab in our DFT code, 2 runs (168 atoms): 325 to 388 s each on 60 vCPUs (Intel Xeon).", "r²SCAN+rVV10 single point of a slab in our DFT code, 3 runs (72 to 96 atoms): 45 to 186 s each on 16 vCPUs (AMD EPYC)."]}